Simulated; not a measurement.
{"subject": "Segregation of Bi to the Σ9 (114)[1-10] symmetric tilt boundary of Cu (fcc)", "series": ["Guests at the Σ9 (114)[1-10] symmetric tilt boundary of Cu (fcc), in which the guest changes", "Bi at the grain boundaries of Cu (fcc), in which the boundary changes", "Bi at the Σ9 (114)[1-10] symmetric tilt boundary of fcc metals, in which the host changes"], "method": "Plane-wave PAW r²SCAN, at a cutoff of 450 eV, with no spin–orbit coupling, zero-point energy or entropy. The periodic cell has 216 sites and one guest for every 1.08 nm² of the boundary, 10.1 Å from its images. Its size is fixed, and its second boundary, whose atoms are held, is 11.5 Å away. The learned potential PET-MAD proposed forms at the boundary from 24 starts. r²SCAN relaxed 7 of those forms, mostly the likeliest to be lowest. The perfect crystal, in a cell of 108 sites, was searched likewise. The starts had the guest both on sites and in holes, and an atom that it replaces goes to the perfect crystal. A guest beside a vacancy wasn't tried, and a large one may lie lower there. Relaxations ran to 0.015 eV/Å, looser than the program's default, on 4 k-points with a Gaussian smearing of 0.25 eV. Each energy is a single point on 24 k-points, at a smearing of 0.15 eV, with a search for lower electronic states, extrapolated to no smearing. In those the program solves a few k-points and interpolates to the rest, which isn't its default, and the search's trials take a coarser mesh. The other cells' meshes are about as dense. The other methods are such single points on r²SCAN's lowest structures, scaled to their own volume of Cu: PBEsol (360 eV, lengths × 0.9964) and RPBE (360 eV, lengths × 1.0269). Neighbours are an element's atoms up to 1.25 times as far as its nearest. A segregation energy is a form's energy less that of the guest's lowest form in the perfect crystal, so a negative one means that the boundary binds it. Whether the guest would dissolve or precipitate isn't tested.", "known_errors": "In our tests on 14 cases in metals, twice the area moved the lowest segregation energy by 0.04 eV on average (6% of the mean size, and at most 0.20 eV), and the change in the work of separation by 0.05 eV on average (5% of the mean size, and at most 0.39 eV). Harder searches on other potentials found a form over 0.05 eV lower, in the bulk or at the boundary, in none of 40 random cases, and on the faces in 1 of 40.", "lab_check": "This sort missed its lab check, of segregation energies in metals. Differences between guests' enthalpies in one metal were off by 0.43 eV, or 139% of their measured size. The median of three of our higher-energy boundaries stood for a polycrystal. Ours is the lowest site's energy at 0 K, while a measurement is made hot, and averages over many sites.", "clean_boundary": {"method": "r²SCAN", "crystal": "fcc", "sigma": 9, "disorientation_deg": 38.94, "energy_J_m2": 0.664, "excess_volume_A": 0.12, "work_of_separation_J_m2": 3.12, "roomiest_hole_radius_A": 1.9, "roomiest_hole_radius_in_the_bulk_A": 1.79, "repeat_in_coincidence_cells": 1, "found_by": "A search of 12,279 trials on interatomic potentials, ranked by the learned PET-MAD, varied the grains' slide, the boundary's number of atoms and its repeat, at the crystal's composition. r²SCAN relaxed the lowest candidates, and this is the lowest of those that ended soundly, or the simplest that ties with it."}, "in_the_perfect_crystal": [{"form": "in place of Cu", "r²SCAN": {"site_without_the_guest": {"neighbours": "12 Cu at a mean 2.53 Å", "Voronoi_volume_A3": 11.4}, "guest_to_neighbours_A": {"Cu": [2.67, 2.67, 2.67, 2.67, 2.67, 2.67, 2.67, 2.67, 2.67, 2.67, 2.67, 2.67]}, "guest_Voronoi_volume_A3": 13.4, "largest_move_of_the_host_A": 0.14, "guest_Bader_charge_e": 0.14}}], "at_the_boundary": [{"form": "in place of Cu, 2.0 Å from the plane (the roomiest site)", "such_places_per_nm2": 7.37, "r²SCAN": {"site_without_the_guest": {"neighbours": "13 Cu at a mean 2.64 Å", "Voronoi_volume_A3": 12.6}, "guest_to_neighbours_A": {"Cu": [2.67, 2.68, 2.74, 2.75, 2.78, 2.79, 2.79, 2.81, 2.82, 2.82, 2.82, 2.83, 2.83]}, "guest_Voronoi_volume_A3": 14.8, "largest_move_of_the_host_A": 0.23, "guest_Bader_charge_e": 0.17, "segregation_energy_eV": -0.97}}, {"form": "in place of Cu, 3.6 Å from the plane", "such_places_per_nm2": 7.37, "r²SCAN": {"site_without_the_guest": {"neighbours": "12 Cu at a mean 2.56 Å", "Voronoi_volume_A3": 11.7}, "guest_to_neighbours_A": {"Cu": [2.56, 2.67, 2.67, 2.67, 2.67, 2.68, 2.75, 2.75, 2.76, 2.76, 2.8, 2.8]}, "guest_Voronoi_volume_A3": 14.0, "largest_move_of_the_host_A": 0.23, "guest_Bader_charge_e": 0.13, "segregation_energy_eV": -0.4}}, {"form": "in place of Cu, 0.6 Å from the plane", "such_places_per_nm2": 7.37, "r²SCAN": {"site_without_the_guest": {"neighbours": "11 Cu at a mean 2.51 Å", "Voronoi_volume_A3": 11.6}, "guest_off_that_site_A": 0.33, "guest_to_neighbours_A": {"Cu": [2.64, 2.64, 2.65, 2.67, 2.67, 2.69, 2.69, 2.71, 2.75, 2.84, 2.84]}, "guest_Voronoi_volume_A3": 14.7, "largest_move_of_the_host_A": 0.63, "guest_Bader_charge_e": 0.14, "segregation_energy_eV": -0.34}}, {"form": "in place of Cu, 1.0 Å from the plane", "such_places_per_nm2": 7.37, "r²SCAN": {"site_without_the_guest": {"neighbours": "12 Cu at a mean 2.55 Å", "Voronoi_volume_A3": 11.6}, "guest_to_neighbours_A": {"Cu": [2.6, 2.6, 2.61, 2.65, 2.65, 2.66, 2.66, 2.77, 2.8, 2.8, 2.84, 2.84]}, "guest_Voronoi_volume_A3": 13.9, "largest_move_of_the_host_A": 0.23, "guest_Bader_charge_e": 0.13, "segregation_energy_eV": -0.3}}, {"form": "in place of Cu, on the plane", "such_places_per_nm2": 7.37, "r²SCAN": {"site_without_the_guest": {"neighbours": "12 Cu at a mean 2.54 Å", "Voronoi_volume_A3": 11.5}, "guest_to_neighbours_A": {"Cu": [2.58, 2.58, 2.61, 2.62, 2.63, 2.63, 2.69, 2.7, 2.77, 2.77, 2.85, 2.85]}, "guest_Voronoi_volume_A3": 13.7, "largest_move_of_the_host_A": 0.21, "guest_Bader_charge_e": 0.1, "segregation_energy_eV": -0.2}}, {"form": "in place of Cu, 3.2 Å from the plane", "such_places_per_nm2": 7.37, "r²SCAN": {"site_without_the_guest": {"neighbours": "12 Cu at a mean 2.53 Å", "Voronoi_volume_A3": 11.4}, "guest_to_neighbours_A": {"Cu": [2.62, 2.62, 2.63, 2.64, 2.64, 2.64, 2.71, 2.71, 2.71, 2.71, 2.72, 2.84]}, "guest_Voronoi_volume_A3": 13.7, "largest_move_of_the_host_A": 0.27, "guest_Bader_charge_e": 0.12, "segregation_energy_eV": -0.08}}, {"form": "in place of Cu, 1.6 Å from the plane (the tightest site)", "such_places_per_nm2": 7.37, "r²SCAN": {"site_without_the_guest": {"neighbours": "12 Cu at a mean 2.52 Å", "Voronoi_volume_A3": 11.3}, "guest_to_neighbours_A": {"Cu": [2.58, 2.58, 2.64, 2.64, 2.64, 2.64, 2.67, 2.67, 2.71, 2.71, 2.77, 2.8]}, "guest_Voronoi_volume_A3": 13.4, "largest_move_of_the_host_A": 0.2, "guest_Bader_charge_e": 0.11, "segregation_energy_eV": -0.05}}], "lowest_form": {"segregation_energy_eV": {"r²SCAN": -0.97, "PBEsol": -1.0, "RPBE": -0.84}, "agreement": "The methods agree on the sign. In r²SCAN, PBEsol and RPBE the boundary binds the guest. They span 0.16 eV, or 16% of the largest."}, "cohesion": {"method": "The cell is parted at the weakest cut that was found for the clean boundary (others may be as weak) by 13 Å of vacuum, with a dipole correction, and relaxed. The change in the work of separation is the guest's energy on the faces less that in its lowest form at the boundary (Rice and Wang's measure), so a positive one strengthens it and a negative one embrittles it. This is ideal brittle parting, with no plasticity, and it matters only as far as the guest gathers there. r²SCAN relaxed 4 of the potential's forms on the faces.", "lab_check": "This sort passed its lab check, of the sign of a guest's effect on cohesion in metals. Most of those measurements are loose, and the size of the change is unchecked.", "with_the_guest_in_its_lowest_form_on_or_just_under_either_face": {"form": "in place of Cu, 0.7 Å beyond the outermost plane of a face", "r²SCAN": {"site_without_the_guest": {"neighbours": "8 Cu at a mean 2.52 Å"}, "guest_off_that_site_A": 0.72, "guest_to_neighbours_A": {"Cu": [2.69, 2.69, 2.86, 2.86, 2.89, 2.89, 3.0, 3.0]}, "largest_move_of_the_host_A": 0.08, "guest_Bader_charge_e": 0.01, "change_in_work_function_eV": -0.07, "segregation_energy_eV": -3.06}, "change_in_work_of_separation_eV_per_guest": {"r²SCAN": -2.09, "PBEsol": -1.88, "RPBE": -1.59}, "at_this_coverage": {"r²SCAN": {"J_m2": -0.31, "percent_of_the_clean_work": -9.9}}, "agreement": "The methods agree on the sign. In r²SCAN, PBEsol and RPBE it lowers the work of separation of the boundary. They span 0.50 eV, or 24% of the largest."}, "with_the_guest_left_where_that_cut_finds_it": {"form": "in place of Cu, 0.9 Å beneath the outermost plane of a face, though open to the vacuum", "r²SCAN": {"site_without_the_guest": {"neighbours": "10 Cu at a mean 2.57 Å"}, "guest_off_that_site_A": 1.18, "guest_to_neighbours_A": {"Cu": [2.56, 2.66, 2.66, 2.8, 2.8, 3.2, 3.2]}, "largest_move_of_the_host_A": 0.23, "guest_Bader_charge_e": 0.09, "change_in_work_function_eV": -0.06, "segregation_energy_eV": -2.39}, "change_in_work_of_separation_eV_per_guest": {"r²SCAN": -1.42, "PBEsol": -1.27, "RPBE": -1.04}, "at_this_coverage": {"r²SCAN": {"J_m2": -0.21, "percent_of_the_clean_work": -6.7}}, "agreement": "The methods agree on the sign. In r²SCAN, PBEsol and RPBE it lowers the work of this parting, which isn't the easiest. They span 0.38 eV, or 27% of the largest."}}, "structure": {"about": "The lowest form at the boundary, relaxed in r²SCAN, in Å, from the guest outwards. The boundary is normal to z.", "cell": [[10.113, 0.0, 0.0], [5.057, 10.727, 0.0], [0.0, 0.0, 22.992]], "atoms": "Bi 0.00 0.00 0.00; Cu 2.67 0.01 -0.02; Cu -2.68 0.01 -0.01; Cu -0.01 2.71 0.40; Cu 0.00 -2.46 -1.22; Cu 0.00 -0.75 2.68; Cu -1.29 -2.23 1.08; Cu 1.29 -2.23 1.08; Cu 1.30 -0.55 -2.43; Cu -1.31 -0.55 -2.43; Cu 1.30 1.83 -1.71; Cu -1.31 1.83 -1.70; Cu -1.29 1.41 2.09; Cu 1.28 1.41 2.10; Cu 2.52 -2.34 -1.16; Cu -2.53 -2.34 -1.16; Cu 2.52 2.60 0.36; Cu -2.53 2.61 0.36; Cu 2.52 -0.72 2.58; Cu -2.53 -0.72 2.58; Cu -0.01 1.20 -3.81; Cu 0.00 1.16 4.20; Cu 3.80 -2.11 1.01; Cu -3.80 -2.11 1.01; Cu 3.79 1.33 2.00; Cu 1.26 -4.31 -0.14; Cu -1.28 -4.30 -0.14; Cu -3.80 1.32 2.00; Cu 3.80 1.75 -1.64; Cu 3.80 -0.54 -2.34; Cu -3.80 -0.54 -2.34; Cu -3.81 1.75 -1.64; Cu 1.27 4.21 -1.07; Cu -1.28 4.21 -1.07; Cu 1.26 -2.91 -3.29; Cu -0.01 3.39 3.08; Cu -1.27 -2.91 -3.29; Cu -0.01 -1.13 -4.51; Cu 1.26 -2.73 3.58; Cu -1.27 -2.73 3.58; Cu -0.01 3.52 -3.09; Cu -0.01 -4.21 2.08; Cu 2.54 1.19 -3.81; Cu -2.55 1.19 -3.81; Cu 1.27 4.56 1.37; Cu -1.28 4.56 1.37; Cu 2.54 1.15 4.18; Cu -2.55 1.15 4.18; Cu 5.06 0.01 -0.01; Cu -0.01 -1.16 5.05; Cu 2.53 3.36 3.07; Cu -2.54 3.36 3.07; Cu -0.01 -4.78 -2.25; Cu 2.53 -1.13 -4.51; Cu -2.55 -1.13 -4.51; Cu 2.52 -4.20 2.08; Cu -2.53 -4.20 2.08; Cu 2.53 3.52 -3.10; Cu -2.55 3.52 -3.10; Cu -5.06 -2.32 -1.15; Cu 5.05 2.59 0.36; Cu -3.80 -4.25 -0.14; Cu 2.52 -1.15 5.01; Cu -5.06 -0.72 2.58; Cu -2.53 -1.15 5.01; Cu 3.79 4.17 -1.07; Cu -3.80 -2.89 -3.27; Cu 2.52 -4.75 -2.24; Cu -2.53 -4.75 -2.24; Cu -3.80 -2.71 3.55; Cu 3.79 4.52 1.36; Cu 1.26 2.91 -5.23; Cu 1.26 0.62 -5.96; Cu -1.27 2.92 -5.23; Cu -1.28 0.62 -5.96; Cu 1.26 3.06 5.19; Cu -1.27 3.06 5.19; Cu 1.26 0.61 6.24; Cu -1.28 0.61 6.24; Cu -0.01 -3.59 -5.32; Cu 5.05 1.19 -3.80; Cu 0.00 -3.58 5.59; Cu 5.05 1.15 4.16; Cu 5.05 3.34 3.06; Cu 1.26 -5.32 4.06; Cu -1.27 -5.33 4.06; Cu -5.06 -1.12 -4.49; Cu -5.06 -4.17 2.06; Cu 1.26 -1.82 -6.51; Cu -1.28 -1.82 -6.51; Cu 5.05 3.50 -3.10; Cu 2.52 -3.59 -5.31; Cu -2.54 -3.59 -5.31; Cu 1.26 5.30 -4.27; Cu -1.27 5.30 -4.27; Cu 2.53 -3.57 5.58; Cu 3.79 0.62 -5.96; Cu 3.79 2.91 -5.24; Cu -2.54 -3.57 5.58; Cu -3.81 0.62 -5.96; Cu 3.79 3.05 5.19; Cu -5.06 -1.15 5.00; Cu -5.06 -4.73 -2.23; Cu 3.79 0.61 6.24; Cu -3.80 0.61 6.24; Cu 1.26 -1.85 7.04; Cu -1.28 -1.85 7.04; Cu -6.33 -4.25 -0.14; Cu 6.31 4.17 -1.07; Cu -0.01 2.47 7.25; Cu -3.80 -5.31 4.06; Cu -6.33 -2.89 -3.27; Cu 3.79 -1.82 -6.51; Cu -6.33 -2.71 3.55; Cu -3.81 -1.82 -6.51; Cu 3.79 5.29 -4.28; Cu -0.01 2.36 -7.51; Cu 6.31 4.52 1.36; Cu -0.01 4.72 -6.36; Cu -0.01 -0.25 -7.93; Cu -0.01 4.86 6.31; Cu 2.52 2.47 7.26; Cu -2.54 2.47 7.26; Cu -5.07 -3.58 -5.30; Cu 3.79 -1.85 7.03; Cu -3.80 -1.85 7.03; Cu -0.01 -0.08 8.25; Cu 2.52 2.36 -7.51; Cu -2.54 2.36 -7.52; Cu 2.52 4.72 -6.36; Cu -2.54 4.72 -6.36; Cu -5.06 -3.57 5.57; Cu 2.52 -0.25 -7.93; Cu -2.54 -0.25 -7.93; Cu 2.52 4.86 6.32; Cu -2.54 4.86 6.32; Cu 1.26 -4.11 -7.38; Cu -1.28 -4.11 -7.38; Cu 2.52 -0.08 8.25; Cu -2.54 -0.08 8.25; Cu 6.31 2.91 -5.24; Cu 6.31 3.05 5.19; Cu 1.26 -4.16 7.75; Cu -1.27 -4.16 7.75; Cu 5.05 2.47 7.26; Cu -6.33 -5.30 4.06; Cu -3.80 -4.11 -7.38; Cu 1.25 -2.21 -8.92; Cu -1.27 -2.21 -8.92; Cu 6.31 5.29 -4.28; Cu 5.05 2.36 -7.52; Cu 5.05 4.71 -6.37; Cu -5.07 -0.25 -7.93; Cu 5.05 4.85 6.33; Cu -0.01 -2.45 9.18; Cu 1.25 1.77 9.26; Cu -1.27 1.77 9.26; Cu 1.25 4.25 8.45; Cu -1.27 4.26 8.45; Cu -3.80 -4.16 7.74; Cu 1.25 1.13 -9.48; Cu -1.27 1.13 -9.48; Cu 1.25 4.45 -8.50; Cu -1.27 4.45 -8.50; Cu -5.07 -0.08 8.25; Cu 2.52 -2.45 9.18; Cu -2.54 -2.45 9.18; Cu 3.78 -2.21 -8.92; Cu -3.80 -2.21 -8.92; Cu 3.78 1.77 9.27; Cu -3.80 1.77 9.27; Cu 3.78 4.25 8.45; Cu 3.78 1.13 -9.48; Cu -3.80 1.13 -9.48; Cu 3.78 4.45 -8.50; Cu 1.25 -0.66 10.33; Cu -1.27 -0.66 10.33; Cu -0.01 -4.23 -9.56; Cu -6.33 -4.11 -7.38; Cu -0.01 -0.91 -10.54; Cu -0.01 3.15 -10.12; Cu 2.52 -4.23 -9.56; Cu -2.54 -4.23 -9.56; Cu -5.07 -2.45 9.18; Cu -6.33 -4.16 7.74; Cu 2.52 -0.91 -10.54; Cu -2.54 -0.91 -10.54; Cu 2.52 3.15 -10.12; Cu -2.54 3.15 -10.12; Cu -0.01 -4.75 9.91; Cu 3.78 -0.66 10.33; Cu -3.80 -0.66 10.33; Cu -0.01 3.55 10.45; Cu 2.52 -4.75 9.91; Cu -2.54 -4.74 9.91; Cu 2.51 3.54 10.45; Cu -2.54 3.54 10.45; Cu 6.31 4.25 8.45; Cu -0.01 1.26 11.33; Cu 6.31 4.45 -8.50; Cu -5.07 -4.23 -9.56; Cu 2.52 1.26 11.34; Cu -2.54 1.26 11.34; Cu -5.07 -0.91 -10.54; Cu 5.05 3.15 -10.12; Cu 1.26 -3.01 11.47; Cu -1.27 -3.01 11.47; Cu -5.07 -4.74 9.91; Cu 5.04 3.54 10.45; Cu 1.25 5.11 -11.10; Cu -1.27 5.11 -11.10; Cu -3.80 -3.00 11.47; Cu 5.04 1.26 11.34; Cu 3.78 5.11 -11.10; Cu -6.33 -3.01 11.47; Cu 6.31 5.11 -11.10"}, "run_times": ["relaxations with the learned potential PET-MAD, which propose the guest's sites, 3 runs (108 to 216 atoms): 131 to 460 s each on 16 vCPUs (AMD EPYC, Intel Xeon).", "r²SCAN relaxation, 4 runs (108 to 109 atoms): 86 to 332 s each on 8 vCPUs (AMD EPYC).", "r²SCAN single point, with a search for lower electronic states, in the DFT code, 2 runs (108 atoms): 354 to 361 s each on 16 vCPUs (AMD EPYC).", "PBEsol stresses of the perfect crystal, for its lattice, in the DFT code (1 atoms): 4 s on 16 vCPUs (AMD EPYC).", "PBEsol single point, with a search for lower electronic states, in the DFT code, 2 runs (108 atoms): 314 to 319 s each on 8 vCPUs (AMD EPYC).", "RPBE stresses of the perfect crystal, for its lattice, in the DFT code (1 atoms): 5 s on 16 vCPUs (AMD EPYC).", "RPBE single point, with a search for lower electronic states, in the DFT code, 2 runs (108 atoms): 337 to 466 s each on 8 vCPUs (AMD EPYC).", "r²SCAN relaxation, 9 runs (216 atoms): 164 to 837 s each on 16 vCPUs (AMD EPYC, Intel Xeon, Intel Xeon Platinum 8488C).", "r²SCAN single point, with a search for lower electronic states, in the DFT code, 2 runs (216 atoms): 58 to 85 s each on one H200.", "r²SCAN relaxation, 6 runs (216 to 217 atoms): 14 to 22 s each on one H100.", "r²SCAN single point, with a search for lower electronic states, in the DFT code, 10 runs (216 to 217 atoms): 58 to 95 s each on one H100.", "PBEsol single point, with a search for lower electronic states, in the DFT code, 3 runs (216 atoms): 33 to 45 s each on one H100.", "PBEsol single point, with a search for lower electronic states, in the DFT code, 2 runs (216 atoms): 36 to 44 s each on one H200.", "RPBE single point, with a search for lower electronic states, in the DFT code, 3 runs (216 atoms): 38 to 47 s each on one H100.", "RPBE single point, with a search for lower electronic states, in the DFT code, 2 runs (216 atoms): 36 to 41 s each on one H200.", "r²SCAN relaxation (216 atoms): 21 s on one H200."]}